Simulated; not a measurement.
{"material": "P2₁3 RhSi(110) on F-43m GaAs(110)", "family": "metals on semiconductors and insulators", "design": {"substrate": "GaAs", "film": "RhSi", "fit": 1}, "method": "One abrupt interface between two stoichiometric slabs in vacuum, at 0 K, with the film strained to the substrate. Indices are on the axes of each space group's standard setting. Each crystal was relaxed beforehand in r²SCAN+rVV10 in VASP. The learned potential PET-MAD ranked its faces and endings, and with D3 chose the arrangement, and but for magnetic metals and some other magnets set the film's thinning and inner displacements and each slab's far face, which DFT holds as they are. r²SCAN+rVV10 in our DFT code (PAW, 480 eV, dipole correction) relaxed up to 6 Å on each side of the interface, and the same atoms of each slab alone, for up to three pairs of endings. The values are those of the pair with the highest work of separation less the cost of its two cuts, which is the potential's less what the bare slabs gain in DFT. Band edges are those of the unstrained bulk crystals in HSE06, plus any spin–orbit shift from r²SCAN in VASP, lined up by the atoms' potentials in each slab's middle, and followed to the interface along any field there.", "check_against_measurements": {"summary": "The barriers were compared with published measurements on 249 pairs, whatever face was measured and with a pair's two barriers related by its measured gap, and were 0.45 eV off for electrons and 0.53 for holes (root mean square), with the largest misses on wide gaps. Their differences between two substrates under one metal beat predicting none, though for electrons only narrowly without the gaps of over 5 eV, but those between two metals on one substrate didn't: they were 0.44 eV off against 0.38, though 70% of those measured at 0.2 eV or more had the right sign. The works were compared with those of 62 pairs, mostly from liquid drops on ceramics or glass and then raised by 28% (the median by which the solid metals' calculated surface energies exceed their liquids' measured surface tensions), and were 0.76 J/m² too high on average, most of all on nitrides, SiC and diamond, and their differences were worse than predicting none (1.04 against 0.54 J/m²). The dipole is unchecked. Where two metals' barriers were calculated to differ by 0.65 eV or more, the measured difference was typically a third of that, so a ranking of metals is the calculation's, and may not hold in real contacts. The 25 electron barriers that were calculated at 0.6 eV or less, with 1.5 eV or more for holes, were 0.5 eV too low on average. About a fifth of the library was added after this comparison: most of its magnets, ordered alloys and semimetals, every crystal of over 24 atoms, and those with Pr, Nd or a noble gas. Eleven electron barriers with those metals, seven of them Cr's, were then 0.77 eV off, or 0.43 without Cr on BN, which was 2.2 eV too low. Three more were stopped unfinished.", "properties": {"electron barrier": {"bar": "missed, with an error in a change of substrate of 0.63 eV, against a bar of 0.40 and 1.31 for predicting no change", "least_change_taken_as_resolved": "0.65 eV"}, "hole barrier": {"bar": "missed, with an error in a change of substrate of 0.80 eV, against a bar of 0.40 and 1.71 for predicting no change", "least_change_taken_as_resolved": "0.8 eV"}}, "failed": {"a barrier's change between two metals on one substrate": "an error of 0.44 eV, against a bar of 0.40 and 0.38 for predicting no change", "work of separation": "an error in a change of 1.04 J/m², against a bar of 0.45 and 0.54 for predicting no change"}}, "known_limit": "Against measurements of liquid metals on crystals with a gap, this method's works of separation did worse than predicting no change. They are those of ideal, clean faces, and can be many times the measured ones, above all on diamond, SiC and nitrides. Our DFT code often warns that a k-mesh, which is shifted off Γ, lacks the crystal's symmetry. For 107 bulk crystals with that warning, the HSE06 gaps were within 0.1 eV of VASP's. Its effect on the slabs is untested.", "warnings": ["Nothing tests how far the two crystals would react in time, or whether this interface could be grown. Other faces, endings or oxygen contents can give very different values."], "substrate": {"formula": "GaAs", "space_group": "F-43m", "lattice_lengths_A": [5.65, 5.65, 5.65], "face": "(110)", "cells_in_the_ending": 1, "outer_planes_before_relaxing": "GaAs, GaAs at 2.0 Å", "on_the_relaxed_bare_face": "each element's outermost atom lies at a depth of 0.0 Å for As and 0.7 Å for Ga", "hse06_gap_eV": 1.31, "r2scan_rvv10_gap_without_spin_orbit_coupling_eV": 1.02, "spin_orbit_coupling_included": true, "bare_ionisation_energy_eV": 5.17, "bare_electron_affinity_eV": 3.86}, "film": {"formula": "RhSi", "space_group": "P2_13", "lattice_lengths_A": [4.678, 4.678, 4.678], "face": "(110)", "cells_in_the_ending": 1, "outer_planes_before_relaxing": "Si, RhSi at 0.6 Å, Rh at 1.2 Å, Rh at 1.6 Å", "on_the_relaxed_bare_face": "each element's outermost atom lies at a depth of 0.0 Å for Si and 0.6 Å for Rh", "note": "The lattice lengths are the unstrained crystal's, and the bare levels the strained film's.", "bare_work_function_eV": 5.1}, "fit": "3 cells of RhSi(110) on 4 of GaAs(110), with [1-11] along [1-10], in 90.3 Å² and 192 atoms; the film is strained by −1.4% and −1.4% in the plane and +1.5% along its normal", "values": {"electron_barrier_eV": 0.71, "hole_barrier_eV": 0.59, "work_of_separation_J_per_m2": 1.26, "shortest_distance_across_A": 2.34, "interface_dipole_eV": 0.52}, "standard_errors": {}, "definitions": {"electron_barrier_eV": "The substrate's conduction edge less the Fermi level.", "hole_barrier_eV": "The Fermi level less the substrate's valence edge.", "work_of_separation_J_per_m2": "The energy to part the interface into two relaxed slabs, with the film still strained.", "shortest_distance_across_A": "The shortest distance between an atom of the substrate and one of the film.", "interface_dipole_eV": "How far joining raises the film's levels against the substrate's, from where a common vacuum level puts them."}, "search": ["the learned potential PET-MAD, with D3's dispersion, relaxed 32 placings, and has a work of separation of 1.33 J/m² for this one", "GaAs ends, before relaxing and in one cell of its face, in GaAs, GaAs at 2.0 Å", "RhSi ends, before relaxing and in one cell of its face, in Si, RhSi at 0.6 Å, Rh at 1.2 Å, Rh at 1.6 Å", "RhSi is chiral, and the search may have laid it in either hand"], "other_endings": [], "bonding": "shortest distance across 2.34 Å (Si–As, the film's atom first); contacts within 1.17 times their covalent radii and 0.7 Å of both atoms' shortest: Si–As 3.3 per nm² at 2.34–2.40 Å, Si–Ga 3.3 per nm² at 2.37–2.55 Å, Rh–Ga 3.3 per nm² at 2.47–2.90 Å, Rh–As 3.3 per nm² at 2.60–2.76 Å", "structure": {"cell_A": [[7.99, 0.0, 0.0], [0.0, 11.299, 0.0], [0.0, 0.0, 50.4]], "symbols": "Ga As Ga As Ga As Ga As Ga As Ga As Ga As Ga As Ga As Ga As Ga As Ga As Ga As Ga As Ga As Ga As Ga As Ga As Ga As Ga As Ga As Ga As Ga As Ga As Ga As Ga As Ga As Ga As Ga As Ga As Ga As Ga As Ga As Ga As Ga As Ga As Ga As Ga As Ga As Ga As Ga As Ga As Ga As Ga As Ga As Ga As Ga As Ga As Si Rh Si Rh Rh Rh Si Si Si Rh Si Rh Rh Rh Si Si Si Rh Si Rh Rh Rh Si Si Si Rh Si Rh Rh Rh Si Si Si Rh Si Rh Rh Rh Si Si Si Rh Si Rh Rh Rh Si Si Si Rh Si Rh Rh Rh Si Si Si Rh Si Rh Rh Rh Si Si Si Rh Si Rh Rh Rh Si Si Si Rh Si Rh Rh Rh Si Si Si Rh Si Rh Rh Rh Si Si Si Rh Si Rh Rh Rh Si Si", "substrate_atoms": 96, "positions_from_the_learned_potential_A": [[1.99, 2.42, 7.58], [7.98, 1.23, 6.91], [7.99, 0.01, 9.07], [1.99, 4.25, 9.17], [2.0, 2.81, 11.17], [7.99, 1.39, 11.13], [0.0, 0.0, 13.15], [2.0, 4.24, 13.15], [2.0, 2.82, 15.14], [0.0, 1.41, 15.14], [0.0, 0.0, 17.14], [2.0, 4.24, 17.14], [2.0, 2.82, 19.14], [0.0, 1.41, 19.14], [0.0, 0.0, 21.14], [2.0, 4.24, 21.14], [2.0, 2.82, 23.13], [0.0, 1.41, 23.13], [0.02, 0.0, 25.14], [2.01, 4.22, 25.15], [1.99, 2.75, 27.12], [7.95, 1.44, 27.15], [0.03, 11.26, 29.04], [2.23, 4.17, 29.11], [1.99, 8.07, 7.58], [7.98, 6.88, 6.91], [7.99, 5.66, 9.07], [1.99, 9.9, 9.17], [2.0, 8.46, 11.17], [7.99, 7.04, 11.13], [0.0, 5.65, 13.15], [2.0, 9.89, 13.15], [2.0, 8.47, 15.14], [0.0, 7.06, 15.14], [0.0, 5.65, 17.14], [2.0, 9.89, 17.14], [2.0, 8.47, 19.14], [0.0, 7.06, 19.14], [0.0, 5.65, 21.14], [2.0, 9.89, 21.14], [2.0, 8.47, 23.13], [0.0, 7.06, 23.13], [0.02, 5.62, 25.1], [2.0, 9.88, 25.19], [2.02, 8.49, 27.25], [0.04, 7.09, 27.04], [7.74, 6.08, 29.2], [2.03, 9.83, 29.34], [5.99, 2.42, 7.58], [3.99, 1.23, 6.91], [3.99, 0.01, 9.07], [5.99, 4.25, 9.17], [5.99, 2.81, 11.17], [3.99, 1.39, 11.13], [3.99, 0.0, 13.15], [5.99, 4.24, 13.15], [5.99, 2.82, 15.14], [3.99, 1.41, 15.14], [3.99, 0.0, 17.14], [5.99, 4.24, 17.14], [5.99, 2.82, 19.14], [3.99, 1.41, 19.14], [3.99, 0.0, 21.14], [5.99, 4.24, 21.14], [5.99, 2.82, 23.13], [3.99, 1.41, 23.13], [3.98, 0.0, 25.1], [5.98, 4.26, 25.1], [5.97, 2.88, 27.09], [4.03, 1.4, 27.09], [4.02, 11.2, 29.0], [6.0, 4.34, 29.03], [5.99, 8.07, 7.58], [3.99, 6.88, 6.91], [3.99, 5.66, 9.07], [5.99, 9.9, 9.17], [5.99, 8.46, 11.17], [3.99, 7.04, 11.13], [3.99, 5.65, 13.15], [5.99, 9.89, 13.15], [5.99, 8.47, 15.14], [3.99, 7.06, 15.14], [3.99, 5.65, 17.14], [5.99, 9.89, 17.14], [5.99, 8.47, 19.14], [3.99, 7.06, 19.14], [3.99, 5.65, 21.14], [5.99, 9.89, 21.14], [5.99, 8.47, 23.13], [3.99, 7.06, 23.13], [3.98, 5.67, 25.17], [5.99, 9.92, 25.08], [5.96, 8.36, 26.92], [3.97, 7.04, 27.22], [4.02, 5.81, 29.4], [6.05, 9.81, 28.88], [6.45, 5.84, 43.49], [1.97, 11.13, 42.96], [1.11, 8.9, 42.9], [1.99, 6.75, 42.27], [7.3, 7.6, 42.07], [3.07, 9.15, 41.23], [0.22, 5.37, 41.51], [1.17, 10.66, 40.71], [1.14, 7.8, 40.3], [7.31, 9.28, 39.67], [6.49, 6.99, 39.67], [7.31, 4.76, 39.0], [1.98, 9.46, 38.63], [0.36, 7.21, 38.01], [2.85, 7.21, 38.01], [6.49, 8.74, 37.4], [6.5, 5.92, 36.96], [1.99, 11.19, 36.34], [1.17, 8.85, 36.35], [1.99, 6.67, 35.71], [7.31, 7.59, 35.33], [3.03, 9.12, 34.63], [0.17, 5.35, 34.72], [1.2, 10.64, 34.04], [1.18, 7.84, 33.62], [7.34, 9.29, 33.03], [6.47, 6.94, 32.95], [7.3, 4.75, 32.42], [1.97, 9.47, 31.88], [0.38, 7.16, 31.34], [2.86, 7.25, 31.34], [6.49, 8.56, 30.86], [1.12, 2.07, 43.49], [4.63, 7.36, 42.96], [3.77, 5.14, 42.9], [4.65, 2.99, 42.27], [1.97, 3.84, 42.07], [5.73, 5.38, 41.23], [2.88, 1.6, 41.51], [3.83, 6.89, 40.71], [3.8, 4.03, 40.3], [1.98, 5.52, 39.67], [1.16, 3.22, 39.67], [1.98, 0.99, 39.0], [4.64, 5.69, 38.63], [3.03, 3.45, 38.01], [5.51, 3.44, 38.01], [1.17, 4.98, 37.4], [1.17, 2.15, 36.96], [4.66, 7.42, 36.34], [3.83, 5.09, 36.35], [4.66, 2.88, 35.71], [1.99, 3.83, 35.35], [5.69, 5.34, 34.69], [2.84, 1.56, 34.71], [3.85, 6.88, 34.06], [3.83, 4.06, 33.65], [1.97, 5.56, 33.11], [1.16, 3.17, 32.98], [1.98, 1.01, 32.41], [4.59, 5.75, 32.02], [3.14, 3.44, 31.42], [5.58, 3.55, 31.23], [1.13, 4.88, 31.0], [3.79, 9.61, 43.49], [7.3, 3.59, 42.96], [6.44, 1.37, 42.9], [7.32, 10.52, 42.27], [4.63, 0.07, 42.07], [0.41, 1.62, 41.23], [5.54, 9.13, 41.51], [6.49, 3.12, 40.71], [6.47, 0.27, 40.3], [4.64, 1.75, 39.67], [3.83, 10.76, 39.67], [4.65, 8.53, 39.0], [7.3, 1.93, 38.63], [5.69, 10.98, 38.01], [0.18, 10.97, 38.01], [3.83, 1.21, 37.4], [3.83, 9.68, 36.96], [7.32, 3.65, 36.34], [6.5, 1.32, 36.35], [7.33, 10.41, 35.69], [4.66, 0.04, 35.36], [0.38, 1.56, 34.72], [5.51, 9.11, 34.66], [6.51, 3.1, 34.09], [6.47, 0.27, 33.62], [4.62, 1.73, 33.1], [3.81, 10.7, 32.85], [4.68, 8.52, 32.35], [7.23, 2.0, 32.1], [5.76, 10.99, 31.36], [0.19, 11.13, 31.51], [3.83, 1.29, 30.92]], "relaxed_positions_A": [[1.99, 2.42, 7.58], [7.98, 1.23, 6.91], [7.99, 0.01, 9.07], [1.99, 4.25, 9.17], [2.0, 2.81, 11.17], [7.99, 1.39, 11.13], [0.0, 0.0, 13.15], [2.0, 4.24, 13.15], [2.0, 2.82, 15.14], [0.0, 1.41, 15.14], [0.0, 0.0, 17.14], [2.0, 4.24, 17.14], [2.0, 2.82, 19.14], [0.0, 1.41, 19.14], [0.0, 0.0, 21.14], [2.0, 4.24, 21.14], [2.0, 2.82, 23.13], [0.0, 1.41, 23.13], [0.03, 0.0, 25.14], [2.01, 4.2, 25.15], [2.0, 2.75, 27.13], [7.96, 1.43, 27.16], [0.02, 11.24, 29.07], [2.23, 4.21, 29.09], [1.99, 8.07, 7.58], [7.98, 6.88, 6.91], [7.99, 5.66, 9.07], [1.99, 9.9, 9.17], [2.0, 8.46, 11.17], [7.99, 7.04, 11.13], [0.0, 5.65, 13.15], [2.0, 9.89, 13.15], [2.0, 8.47, 15.14], [0.0, 7.06, 15.14], [0.0, 5.65, 17.14], [2.0, 9.89, 17.14], [2.0, 8.47, 19.14], [0.0, 7.06, 19.14], [0.0, 5.65, 21.14], [2.0, 9.89, 21.14], [2.0, 8.47, 23.13], [0.0, 7.06, 23.13], [0.02, 5.61, 25.1], [2.0, 9.87, 25.18], [2.02, 8.5, 27.25], [0.05, 7.07, 27.04], [7.8, 6.05, 29.21], [2.02, 9.82, 29.35], [5.99, 2.42, 7.58], [3.99, 1.23, 6.91], [3.99, 0.01, 9.07], [5.99, 4.25, 9.17], [5.99, 2.81, 11.17], [3.99, 1.39, 11.13], [3.99, 0.0, 13.15], [5.99, 4.24, 13.15], [5.99, 2.82, 15.14], [3.99, 1.41, 15.14], [3.99, 0.0, 17.14], [5.99, 4.24, 17.14], [5.99, 2.82, 19.14], [3.99, 1.41, 19.14], [3.99, 0.0, 21.14], [5.99, 4.24, 21.14], [5.99, 2.82, 23.13], [3.99, 1.41, 23.13], [3.98, -0.01, 25.1], [5.98, 4.25, 25.1], [5.97, 2.86, 27.09], [4.03, 1.38, 27.09], [4.0, 11.2, 29.03], [6.02, 4.33, 29.01], [5.99, 8.07, 7.58], [3.99, 6.88, 6.91], [3.99, 5.66, 9.07], [5.99, 9.9, 9.17], [5.99, 8.46, 11.17], [3.99, 7.04, 11.13], [3.99, 5.65, 13.15], [5.99, 9.89, 13.15], [5.99, 8.47, 15.14], [3.99, 7.06, 15.14], [3.99, 5.65, 17.14], [5.99, 9.89, 17.14], [5.99, 8.47, 19.14], [3.99, 7.06, 19.14], [3.99, 5.65, 21.14], [5.99, 9.89, 21.14], [5.99, 8.47, 23.13], [3.99, 7.06, 23.13], [3.97, 5.66, 25.17], [6.0, 9.92, 25.08], [5.98, 8.35, 26.92], [3.98, 7.04, 27.2], [4.07, 5.81, 29.39], [6.04, 9.78, 28.89], [6.44, 5.86, 43.53], [1.96, 11.15, 43.0], [1.1, 8.92, 42.94], [1.98, 6.77, 42.32], [7.29, 7.62, 42.12], [3.06, 9.17, 41.28], [0.21, 5.39, 41.56], [1.16, 10.68, 40.76], [1.13, 7.82, 40.35], [7.3, 9.3, 39.72], [6.48, 7.01, 39.72], [7.3, 4.78, 39.04], [1.97, 9.48, 38.68], [0.35, 7.23, 38.06], [2.84, 7.23, 38.05], [6.48, 8.76, 37.45], [6.49, 5.94, 37.0], [1.98, 11.21, 36.39], [1.16, 8.87, 36.4], [1.98, 6.68, 35.76], [7.29, 7.62, 35.36], [3.03, 9.13, 34.66], [0.16, 5.38, 34.76], [1.2, 10.64, 34.07], [1.17, 7.85, 33.66], [7.33, 9.3, 33.04], [6.46, 6.94, 32.98], [7.3, 4.76, 32.46], [1.97, 9.51, 31.93], [0.39, 7.14, 31.35], [2.83, 7.29, 31.41], [6.52, 8.57, 30.87], [1.11, 2.1, 43.53], [4.62, 7.38, 43.0], [3.76, 5.16, 42.94], [4.64, 3.01, 42.32], [1.96, 3.86, 42.12], [5.72, 5.4, 41.28], [2.87, 1.62, 41.56], [3.82, 6.91, 40.76], [3.79, 4.05, 40.35], [1.97, 5.54, 39.72], [1.15, 3.25, 39.72], [1.97, 1.01, 39.04], [4.63, 5.71, 38.68], [3.02, 3.47, 38.06], [5.5, 3.46, 38.05], [1.16, 5.0, 37.45], [1.16, 2.17, 37.0], [4.65, 7.44, 36.39], [3.82, 5.11, 36.4], [4.65, 2.9, 35.76], [1.98, 3.84, 35.38], [5.67, 5.37, 34.71], [2.84, 1.59, 34.75], [3.84, 6.9, 34.08], [3.83, 4.08, 33.67], [1.96, 5.58, 33.12], [1.15, 3.19, 33.05], [2.0, 1.04, 32.45], [4.56, 5.76, 31.99], [3.11, 3.46, 31.45], [5.59, 3.56, 31.24], [1.11, 4.85, 31.04], [3.78, 9.63, 43.53], [7.29, 3.62, 43.0], [6.43, 1.39, 42.94], [7.31, 10.54, 42.32], [4.62, 0.09, 42.12], [0.4, 1.64, 41.28], [5.53, 9.15, 41.56], [6.48, 3.15, 40.76], [6.46, 0.29, 40.35], [4.63, 1.77, 39.72], [3.82, 10.78, 39.72], [4.64, 8.55, 39.04], [7.29, 1.95, 38.68], [5.68, 11.0, 38.06], [0.17, 11.0, 38.05], [3.82, 1.23, 37.45], [3.82, 9.7, 37.0], [7.31, 3.67, 36.39], [6.49, 1.34, 36.4], [7.32, 10.43, 35.72], [4.65, 0.06, 35.36], [0.37, 1.57, 34.74], [5.5, 9.13, 34.69], [6.5, 3.12, 34.13], [6.46, 0.27, 33.63], [4.62, 1.78, 33.12], [3.84, 10.72, 32.88], [4.68, 8.53, 32.36], [7.24, 2.01, 32.14], [5.75, 11.01, 31.34], [0.17, 11.15, 31.58], [3.83, 1.32, 30.93]], "largest_force_eV_per_A": 0.032}, "run_times": ["structure search with the learned potential PET-MAD and D3 (192 atoms): 463 s on 16 vCPUs (AMD EPYC).", "r²SCAN+rVV10 potentials and edges of a bulk crystal in our DFT code (2 atoms): 9 s on 16 vCPUs (Intel Xeon).", "HSE06 band edges of a bulk crystal in our DFT code (2 atoms): 11 s on 16 vCPUs (Intel Xeon).", "r²SCAN+rVV10 relaxation of a slab in our DFT code, 3 runs (96 to 192 atoms): 122 to 651 s each on 16 vCPUs (Intel Xeon).", "r²SCAN+rVV10 single point of a slab in our DFT code (192 atoms): 379 s on 60 vCPUs (Intel Xeon).", "r²SCAN+rVV10 single point of a slab in our DFT code, 2 runs (96 atoms): 215 to 323 s each on 16 vCPUs (Intel Xeon)."]}